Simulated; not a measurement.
{"material": "F-43m BN(100) on C2/c BiVO₄(010)", "family": "junctions of semiconductors and insulators", "design": {"substrate": "BiVO4", "film": "BN F-43m", "fit": 1}, "method": "One abrupt interface between two stoichiometric slabs in vacuum, at 0 K, with the film strained to the substrate. Indices are on the axes of each space group's standard setting. Each crystal was relaxed beforehand in r²SCAN+rVV10 in VASP. The learned potential PET-MAD ranked its faces and endings, and with D3 chose the arrangement, and but for magnetic metals and some other magnets set the film's thinning and inner displacements and each slab's far face, which DFT holds as they are. r²SCAN+rVV10 in our DFT code (PAW, 480 eV, dipole correction) relaxed up to 6 Å on each side of the interface, and the same atoms of each slab alone, for up to three pairs of endings. The values are those of the pair with the highest work of separation less the cost of its two cuts, which is the potential's less what the bare slabs gain in DFT. Band edges are those of the unstrained bulk crystals in HSE06, plus any spin–orbit shift from r²SCAN in VASP, lined up by the atoms' potentials in each slab's middle, and followed to the interface along any field there.", "check_against_measurements": {"summary": "The valence offsets were compared with published measurements on 103 pairs, whatever face was measured, and the conduction offsets on 40, many of them derived from measured gaps. They were 0.91 and 0.93 eV off (root mean square). Half of the valence offsets were within 0.38 eV, but 19 missed by over 1 eV, and the worst by 3.9 eV. Sorted afterwards, those with a face that is said to be made neutral by a partly filled plane, or with a warning of a field, did no better than predicting no change, and those with a gap of over 6 eV were about 1.2 eV off. The work and the dipole are unchecked. About a fifth of the library was added after this comparison: most of its magnets, ordered alloys and semimetals, every crystal of over 24 atoms, and those with Pr, Nd or a noble gas.", "properties": {"valence offset": {"bar": "missed, with a mean error in a change of 0.92 eV, against a bar of 0.35 and 1.76 for predicting no change", "least_change_taken_as_resolved": "0.95 eV"}, "conduction offset": {"bar": "missed, with a mean error in a change of 0.70 eV, against a bar of 0.35 and 1.42 for predicting no change", "least_change_taken_as_resolved": "0.95 eV"}}}, "warnings": ["Nothing tests how far the two crystals would react in time, or whether this interface could be grown. Other faces, endings or oxygen contents can give very different values."], "caution": "Some of these results are doubtful; see the notes after them.", "substrate": {"formula": "BiVO4", "space_group": "C2/c", "lattice_lengths_A": [7.231, 11.564, 5.11], "face": "(010)", "cells_in_the_ending": 1, "outer_planes_before_relaxing": "O₂, BiV at 0.9 Å, O₂ at 1.8 Å, O₂ at 2.9 Å", "on_the_relaxed_bare_face": "each element's outermost atom lies at a depth of 0.0 Å for O, 1.0 Å for V and 1.0 Å for Bi", "hse06_gap_eV": 3.14, "r2scan_rvv10_gap_without_spin_orbit_coupling_eV": 2.34, "spin_orbit_coupling_included": true, "bare_ionisation_energy_eV": 7.92, "bare_electron_affinity_eV": 4.78}, "film": {"formula": "BN", "space_group": "F-43m", "lattice_lengths_A": [3.611, 3.611, 3.611], "face": "(100)", "cells_in_the_ending": 2, "outer_planes_before_relaxing": "N, B₂ at 0.9 Å, N₂ at 1.8 Å, B₂ at 2.7 Å", "on_the_relaxed_bare_face": "each element's outermost atom lies at a depth of 0.0 Å for N and 0.9 Å for B", "note": "The lattice lengths are the unstrained crystal's, and the bare levels the strained film's.", "hse06_gap_eV": 5.79, "r2scan_rvv10_gap_without_spin_orbit_coupling_eV": 4.96, "spin_orbit_coupling_included": false, "bare_ionisation_energy_eV": 10.19, "bare_electron_affinity_eV": 4.39}, "fit": "4 cells of BN(100) on 1 of BiVO₄(010), with [01-1] along [001], in 26.2 Å² and 112 atoms; the film is strained by +0.2% and +0.1% in the plane and +0.0% along its normal", "values": {"valence_offset_eV": 0.23, "conduction_offset_eV": 2.88, "work_of_separation_J_per_m2": 3.93, "shortest_distance_across_A": 1.47, "interface_dipole_eV": 2.49, "alignment": "staggered (type II), with the lower conduction edge in BiVO₄ and the higher valence edge in BN"}, "standard_errors": {"work_of_separation_J_per_m2": 0.04, "valence_offset_eV": 0.56, "conduction_offset_eV": 0.56, "interface_dipole_eV": 0.56}, "definitions": {"valence_offset_eV": "The film's valence edge less the substrate's.", "conduction_offset_eV": "The film's conduction edge less the substrate's.", "work_of_separation_J_per_m2": "The energy to part the interface into two relaxed slabs, with the film still strained.", "shortest_distance_across_A": "The shortest distance between an atom of the substrate and one of the film.", "interface_dipole_eV": "How far joining raises the film's levels against the substrate's, from where a common vacuum level puts them.", "standard_errors": "Rough allowances for tied endings, a field in a slab, charge in r²SCAN's bands or a semimetal's gap on the k-mesh. They aren't statistical, and leave out the method's own error."}, "search": ["the learned potential PET-MAD, with D3's dispersion, relaxed 32 placings of 4 pairs of endings, and has a work of separation of 3.12 J/m² for this one", "BiVO₄ ends, before relaxing and in one cell of its face, in O₂, BiV at 0.9 Å, O₂ at 1.8 Å, O₂ at 2.9 Å", "BN(100) is made neutral by a partly filled outer plane, and ends, before relaxing and in 2 cells of its face, in N, B₂ at 0.9 Å, N₂ at 1.8 Å, B₂ at 2.7 Å"], "other_endings": ["in the same DFT with BiVO₄ ending in another arrangement of the same planes, which ranks 0.09 J/m² behind: valence offset +1.34 eV, conduction offset +4.00 eV, dipole +3.60 eV and work of separation 3.85 J/m², with a bare ionisation energy of 7.93 eV for BiVO₄ and B–O nearest across (its joined cell's furthest atom, of O, moved 1.85 Å; less sure, for a field in a slab, next to no gap in the joined cell, states deep in a bare slab's gap, a rearranged joined cell and the start of a reaction or of mixing)", "in the same DFT with BiVO₄ ending in another arrangement of the same planes and BN ending in B, N₂ at 0.9 Å, B₂ at 1.8 Å, N₂ at 2.7 Å, which ranks 1.67 J/m² behind: valence offset +1.31 eV, conduction offset +3.96 eV, dipole −0.28 eV and work of separation 2.22 J/m², with a bare ionisation energy of 7.93 eV for BiVO₄, a bare ionisation energy of 6.34 eV for BN and B–O nearest across (its joined cell's furthest atom, of O, moved 1.22 Å; less sure, for a rearranged joined cell)", "another pair of endings ties with the first, in this ranking or in the potential's alone, so its values could have come first"], "bonding": "shortest distance across 1.47 Å (B–O, the film's atom first); contacts within 1.17 times their covalent radii and 0.7 Å of both atoms' shortest: B–O 15.3 per nm² at 1.47–1.50 Å, N–V 7.6 per nm² at 1.87–2.13 Å, N–Bi 3.8 per nm² at 2.32 Å", "structure": {"cell_A": [[5.11, 0.0, 0.0], [0.002, 5.118, 0.0], [0.0, 0.0, 51.2]], "symbols": "O O Bi V O O O O V Bi O O O O Bi V O O O O V Bi O O O O Bi V O O O O V Bi O O O O Bi V O O O O V Bi O O N B B N N B B N N B B N N B B N N B B N N B B N N B B N N B B N N B B N N B B N N B B N N B B N N B B N N B B N N B B N N B B N", "substrate_atoms": 48, "positions_from_the_learned_potential_A": [[2.02, 1.14, 6.79], [0.52, 3.98, 6.8], [3.84, 2.56, 7.77], [1.28, 0.0, 7.74], [5.08, 0.83, 8.64], [2.61, 4.29, 8.62], [2.59, 1.8, 9.58], [5.09, 3.32, 9.58], [1.28, 2.56, 10.48], [3.84, 5.12, 10.48], [0.59, 1.33, 11.42], [1.96, 3.79, 11.42], [4.55, 3.83, 12.53], [3.12, 1.29, 12.53], [1.28, 0.0, 13.44], [3.83, 2.56, 13.45], [2.56, 3.28, 14.36], [5.11, 1.84, 14.36], [5.11, 4.39, 15.4], [2.56, 0.72, 15.4], [3.83, 5.12, 16.32], [1.28, 2.56, 16.32], [3.12, 3.85, 17.24], [4.55, 1.27, 17.24], [1.99, 1.27, 18.31], [0.57, 3.85, 18.31], [3.83, 2.56, 19.22], [1.28, 0.0, 19.23], [0.0, 0.72, 20.15], [2.56, 4.39, 20.15], [2.56, 1.84, 21.18], [0.0, 3.28, 21.18], [1.28, 2.56, 22.1], [3.83, 5.12, 22.11], [0.57, 1.29, 23.02], [1.99, 3.83, 23.02], [4.55, 3.99, 24.05], [3.07, 1.33, 24.16], [1.33, 0.12, 24.91], [3.94, 2.63, 24.96], [3.02, 3.25, 26.16], [0.28, 1.97, 25.66], [4.01, 0.9, 27.73], [1.58, 0.39, 27.67], [2.84, 0.48, 28.89], [0.44, 2.29, 28.08], [1.35, 4.35, 30.12], [3.92, 1.8, 30.13], [1.36, 4.36, 44.41], [2.35, 4.36, 43.45], [2.92, 1.8, 43.45], [2.63, 0.52, 42.63], [0.08, 0.52, 42.63], [1.36, 3.05, 41.71], [1.36, 0.54, 41.71], [1.36, 4.35, 40.83], [1.36, 1.8, 40.82], [2.64, 4.35, 39.92], [2.63, 1.8, 39.92], [2.63, 0.52, 39.01], [0.08, 0.52, 39.01], [1.36, 3.08, 38.11], [1.36, 0.52, 38.11], [1.36, 4.35, 37.21], [1.36, 1.8, 37.21], [0.08, 1.8, 36.31], [2.63, 1.8, 36.31], [2.63, 0.52, 35.41], [0.08, 0.52, 35.41], [1.36, 3.08, 34.5], [1.36, 0.52, 34.5], [1.35, 4.35, 33.61], [1.35, 1.81, 33.62], [0.08, 1.81, 32.7], [2.63, 1.8, 32.72], [2.62, 0.52, 31.85], [0.08, 0.52, 31.83], [1.4, 3.06, 30.86], [1.32, 0.49, 30.89], [1.44, 1.72, 29.98], [3.91, 1.8, 44.41], [4.9, 1.8, 43.45], [0.36, 4.35, 43.45], [0.08, 3.08, 42.63], [2.63, 3.07, 42.63], [3.91, 0.5, 41.71], [3.91, 3.1, 41.71], [3.91, 1.8, 40.83], [3.91, 4.35, 40.82], [0.08, 1.8, 39.92], [0.08, 4.35, 39.92], [0.08, 3.08, 39.01], [2.64, 3.08, 39.01], [3.91, 0.52, 38.11], [3.91, 3.08, 38.11], [3.91, 1.8, 37.21], [3.91, 4.35, 37.21], [2.64, 4.35, 36.31], [0.08, 4.35, 36.31], [0.08, 3.08, 35.41], [2.64, 3.08, 35.41], [3.91, 0.52, 34.5], [3.91, 3.08, 34.5], [3.92, 1.8, 33.61], [3.91, 4.35, 33.61], [2.64, 4.36, 32.71], [0.08, 4.34, 32.7], [0.08, 3.07, 31.77], [2.63, 3.08, 31.81], [3.93, 0.52, 30.95], [3.88, 3.12, 30.86], [3.84, 4.43, 30.0]], "relaxed_positions_A": [[2.02, 1.14, 6.79], [0.52, 3.98, 6.8], [3.84, 2.56, 7.77], [1.28, 0.0, 7.74], [5.08, 0.83, 8.64], [2.61, 4.29, 8.62], [2.59, 1.8, 9.58], [5.09, 3.32, 9.58], [1.28, 2.56, 10.48], [3.84, 5.12, 10.48], [0.59, 1.33, 11.42], [1.96, 3.79, 11.42], [4.55, 3.83, 12.53], [3.12, 1.29, 12.53], [1.28, 0.0, 13.44], [3.83, 2.56, 13.45], [2.56, 3.28, 14.36], [5.11, 1.84, 14.36], [5.11, 4.39, 15.4], [2.56, 0.72, 15.4], [3.83, 5.12, 16.32], [1.28, 2.56, 16.32], [3.12, 3.85, 17.24], [4.55, 1.27, 17.24], [1.99, 1.27, 18.31], [0.57, 3.85, 18.31], [3.83, 2.56, 19.22], [1.28, 0.0, 19.23], [0.0, 0.72, 20.15], [2.56, 4.39, 20.15], [2.56, 1.84, 21.18], [0.0, 3.28, 21.18], [1.28, 2.56, 22.1], [3.83, 5.12, 22.11], [0.57, 1.29, 23.02], [1.99, 3.83, 23.02], [4.68, 3.85, 24.01], [3.07, 1.21, 24.01], [1.36, -0.03, 25.08], [3.87, 2.54, 24.79], [2.72, 3.3, 25.78], [-0.17, 1.79, 25.92], [2.38, 0.79, 27.24], [0.5, -0.84, 27.28], [1.36, -0.02, 28.47], [-1.26, 2.35, 27.92], [-0.0, 3.99, 29.74], [2.58, 1.48, 29.75], [0.01, 4.02, 44.02], [1.01, 4.01, 43.06], [1.58, 1.45, 43.06], [1.29, 0.18, 42.24], [-1.26, 0.18, 42.24], [0.02, 2.71, 41.32], [0.02, 0.2, 41.32], [0.02, 4.01, 40.44], [0.02, 1.46, 40.43], [1.29, 4.01, 39.53], [1.29, 1.45, 39.53], [1.29, 0.18, 38.62], [-1.26, 0.18, 38.62], [0.02, 2.73, 37.72], [0.02, 0.18, 37.72], [0.02, 4.01, 36.82], [0.02, 1.45, 36.82], [-1.26, 1.45, 35.92], [1.29, 1.45, 35.92], [1.29, 0.18, 35.02], [-1.26, 0.18, 35.02], [0.02, 2.73, 34.11], [0.02, 0.18, 34.11], [0.02, 4.01, 33.21], [0.01, 1.46, 33.21], [-1.26, 1.46, 32.31], [1.29, 1.45, 32.32], [1.29, 0.18, 31.43], [-1.27, 0.17, 31.43], [0.07, 2.72, 30.47], [-0.03, 0.15, 30.5], [0.09, 1.34, 29.5], [2.57, 1.46, 44.02], [3.56, 1.46, 43.06], [-0.98, 4.01, 43.06], [-1.26, 2.73, 42.24], [1.29, 2.73, 42.24], [2.57, 0.15, 41.32], [2.57, 2.76, 41.32], [2.57, 1.46, 40.44], [2.57, 4.01, 40.43], [-1.26, 1.45, 39.53], [-1.26, 4.01, 39.53], [-1.26, 2.73, 38.62], [1.29, 2.73, 38.62], [2.57, 0.18, 37.72], [2.57, 2.73, 37.72], [2.57, 1.45, 36.82], [2.57, 4.01, 36.82], [1.29, 4.01, 35.92], [-1.26, 4.01, 35.92], [-1.26, 2.73, 35.02], [1.29, 2.73, 35.02], [2.57, 0.18, 34.11], [2.57, 2.73, 34.11], [2.57, 1.46, 33.22], [2.58, 4.01, 33.21], [1.29, 4.02, 32.31], [-1.25, 4.01, 32.31], [-1.26, 2.73, 31.38], [1.29, 2.73, 31.42], [2.59, 0.2, 30.54], [2.53, 2.76, 30.5], [2.49, 4.08, 29.57]], "largest_force_eV_per_A": 0.11}, "notes_on_the_results": {"known_limit": "Our DFT code often warns that a k-mesh, which is shifted off Γ, lacks the crystal's symmetry. For 107 bulk crystals with that warning, the HSE06 gaps were within 0.1 eV of VASP's. Its effect on the slabs is untested. C2/c BiVO₄'s gap here, which adds spin–orbit shifts from r²SCAN in VASP to HSE06's edges at a set of k-points, is probably wider than HSE06's own. ", "warnings": ["The slab of BN carries a field, by which its levels are put 0.32 eV higher at the interface than in its middle. The values are less sure for that.", "Alone, the slab of BN has states deep in its gap, as a face that isn't fully reconstructed does. Its bare levels, the dipole and the work may therefore be far from a real surface's, and so may the line-up where the crystals hardly bond.", "The joined cell has rearranged, moving an atom of O in BiVO₄ by 3.3 Å, and another search could end elsewhere.", "The crystals have begun to react or mix, and the values include that. These atoms have lost at least half of their shortest bonds to their own crystal, and are bonded to the other: 1 O of BiVO₄ (from V to B).", "Relaxation hadn't settled in the joined cell (0.11 eV/Å)."]}, "run_times": ["structure search with the learned potential PET-MAD and D3 (112 atoms): 335 s on 16 vCPUs (AMD EPYC).", "r²SCAN+rVV10 potentials and edges of a bulk crystal in our DFT code, 2 runs (2 to 12 atoms): 5 to 7 s each on 16 vCPUs (AMD EPYC).", "HSE06 band edges of a bulk crystal in our DFT code, 2 runs (2 to 12 atoms): 6 to 14 s each on 16 vCPUs (AMD EPYC).", "r²SCAN+rVV10 relaxation of a slab in our DFT code, 9 runs (48 to 112 atoms): 28 to 1,472 s each on 16 vCPUs (AMD EPYC, Intel Xeon).", "r²SCAN+rVV10 single point of a slab in our DFT code, 7 runs (48 to 112 atoms): 11 to 72 s each on 16 vCPUs (AMD EPYC)."]}